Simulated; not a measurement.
{"formula": "Fr2CuF8", "space_group": "I4/mmm", "property": "band gap", "method": {"name": "HSE06, without phonons or spin–orbit coupling, but for the values that name the coupling", "program": "dft", "known_error": "In our tests on 44 magnetic insulators of 3d metals, HSE06 missed the measured gap, mostly an edge of absorption, by 0.7 eV on average, and was usually too wide."}, "notes": ["Whether the gap is direct is judged in the zone of the magnetic cell, which is twice as large as the crystal's primitive cell and folds its bands.", "That is with the moments along c, and is only an estimate, since a magnet's band edges may be other states in the two methods.", "The remaining notes are on the crystal's structure and ground state.", "Nearly all the compounds of Fr from which the hull is built are copies of like elements' compounds, so a missing competing phase is likelier than usual.", "r²SCAN can choose the wrong magnetic order, or give one to a crystal that really has none."], "structure": {"cell": {"a": 6.388, "c": 9.792}, "sites": [["Fr", "4d", 0, 0.5, 0.25], ["Cu", "2a", 0, 0, 0], ["F", "4e", 0, 0, 0.1954], ["F", "4e", 0, 0, 0.4267], ["F", "8h", 0.1967, 0.1967, 0]], "relaxed_in": "r²SCAN", "starting_structure": "a guess, made by putting other elements into another crystal's structure, with its cell estimated from like compounds, by learned potentials and a fit to DFT's volumes"}, "values": {"band_gap_eV": 2.28, "gap_type": "direct", "least_direct_gap_eV": 2.28, "band_gap_with_spin_orbit_eV": 2.28, "sizes_of_the_largest_moments_within_atomic_spheres_μB": {"Cu": 0.54, "F": 0.2}}, "ground_state": {"method": "r²SCAN", "program": "dft", "energy_above_hull_meV_per_atom": 0, "band_gap_eV": 0.66, "band_gap_with_spin_orbit_eV": 0.65, "magnetic_order": "antiferromagnetic"}, "notes_on_the_results": {"notes": ["Spin–orbit coupling doesn't change the gap in r²SCAN on this structure, and so is taken not to change HSE06's.", "The remaining notes are on the crystal's structure and ground state.", "The crystal's relaxation began in space group C2/m with 11 atoms in the primitive cell, and ended within 0.03 Å of the higher symmetry of space group I4/mmm."]}, "run_times": {"this_property": ["HSE06 single point with band energies, 2 runs (22 atoms, 12 k-points, bands at 9 k-points, spin-polarised): 9.4 to 15 min each on 32 vCPUs (Intel Xeon).", "PBEsol+U single point (22 atoms, 12 k-points, spin-polarised): 51 s on 4 vCPUs (Intel Xeon).", "PBEsol+U single point (22 atoms, 12 k-points, spin-polarised): 26 s on 16 vCPUs (Intel Xeon).", "PBEsol+U search for the lowest filling of the orbitals (22 atoms, 12 k-points, spin-polarised, light settings): 29 s on 4 vCPUs (Intel Xeon).", "Together these used 13 vCPU-hours."]}}